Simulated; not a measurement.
{"series": "Diffusion of O along the Σ5 (310)[001] symmetric tilt boundary of metals", "what_changes": "the host", "about": "These values are gathered from the members' own records, and the series may have further members that aren't given here. A pair of members is compared in the methods that have both. The methods disagree on it if two put it in opposite orders, each by more than any stated margin, and it's otherwise too close to tell if one is within that margin. Signs are counted likewise. A percentage is null where the mean size is within the margin. Agreement between methods doesn't show that they're right.", "quantities": [{"quantity": "activation energy in the easiest direction, in eV", "methods_and_checks": [{"for": ["Al (fcc)", "Cu (fcc)", "Nb (bcc)", "Mo (bcc)", "Rh (fcc)", "Ag (fcc)", "Ta (bcc)", "W (bcc)", "Ir (fcc)", "Au (fcc)"], "about": "r²SCAN forms and saddles in the DFT code, from a learned potential's search, with the other methods as single points on those structures, scaled to their own lattices. They're at 0 K, with one defect in a small periodic cell. Each activation energy counts from the lowest state in its own cell, so a boundary that binds the mover can have a higher one than the crystal and still carry more. H, B, C, N and O were made to travel only as interstitials. This sort missed its lab check, of activation energies in metals. Differences between guests in one metal were off by 0.41 eV, or 148% of their measured size. Differences between metals' self-diffusion were off by 0.50 eV, or 54% of their measured size. Most guests' measurements are of the triple product, which includes segregation, and were compared with the route's top over the guest in the perfect crystal. The median of three of our higher-energy boundaries stood for a polycrystal. Each was taken in its easiest direction, though a real polycrystal needs the harder ones too."}, {"for": ["Co (fcc)"], "about": "Each activation energy counts from the lowest state in its own cell, so a boundary that binds the mover can have a higher one than the crystal and still carry more. H, B, C, N and O were made to travel only as interstitials. This sort missed its lab check, of activation energies in metals. Differences between guests in one metal were off by 0.41 eV, or 148% of their measured size. Differences between metals' self-diffusion were off by 0.50 eV, or 54% of their measured size. Most guests' measurements are of the triple product, which includes segregation, and were compared with the route's top over the guest in the perfect crystal. The median of three of our higher-energy boundaries stood for a polycrystal. Each was taken in its easiest direction, though a real polycrystal needs the harder ones too."}], "members": [{"member": "Al (fcc)", "r²SCAN": 0.72, "PBEsol": 0.63, "RPBE": 0.58}, {"member": "Co (fcc)"}, {"member": "Cu (fcc)", "r²SCAN": 0.36, "PBEsol": 0.32, "RPBE": 0.27}, {"member": "Nb (bcc)", "note": "For O as an interstitial, at the boundary: in its lowest form the two sides have sheared by 0.5 Å, which one defect couldn't do to a wide boundary, so its energy depends on the cell's coverage.", "r²SCAN": 0.48, "PBEsol": 0.42, "RPBE": 0.46}, {"member": "Mo (bcc)", "r²SCAN": 0.87, "PBEsol": 0.87, "RPBE": 0.71}, {"member": "Rh (fcc)", "r²SCAN": 0.69, "PBEsol": 0.71, "RPBE": 0.61}, {"member": "Ag (fcc)", "r²SCAN": 0.32, "PBEsol": 0.36, "RPBE": 0.25}, {"member": "Ta (bcc)", "r²SCAN": 1.26, "PBEsol": 1.09, "RPBE": 1.01}, {"member": "W (bcc)", "r²SCAN": 0.91, "PBEsol": 0.9, "RPBE": 0.79}, {"member": "Ir (fcc)", "r²SCAN": 1.03, "PBEsol": 0.92, "RPBE": 0.93}, {"member": "Au (fcc)", "note": "In PBEsol, no value that counts from the lowest state at the boundary is given. Another form or spin state lies over 0.05 eV below r²SCAN's lowest there, in that method.", "r²SCAN": 0.32, "RPBE": 0.3}]}, {"quantity": "segregation energy of the lowest state, in eV (negative where it's bound)", "methods_and_checks": [{"for": ["Al (fcc)", "Cu (fcc)", "Nb (bcc)", "Mo (bcc)", "Rh (fcc)", "Ag (fcc)", "Ta (bcc)", "W (bcc)", "Ir (fcc)", "Au (fcc)"], "about": "r²SCAN forms and saddles in the DFT code, from a learned potential's search, with the other methods as single points on those structures, scaled to their own lattices. They're at 0 K, with one defect in a small periodic cell. Each activation energy counts from the lowest state in its own cell, so a boundary that binds the mover can have a higher one than the crystal and still carry more. H, B, C, N and O were made to travel only as interstitials. This sort missed its lab check, of activation energies in metals. Differences between guests in one metal were off by 0.41 eV, or 148% of their measured size. Differences between metals' self-diffusion were off by 0.50 eV, or 54% of their measured size. Most guests' measurements are of the triple product, which includes segregation, and were compared with the route's top over the guest in the perfect crystal. The median of three of our higher-energy boundaries stood for a polycrystal. Each was taken in its easiest direction, though a real polycrystal needs the harder ones too."}, {"for": ["Co (fcc)"], "about": "Each activation energy counts from the lowest state in its own cell, so a boundary that binds the mover can have a higher one than the crystal and still carry more. H, B, C, N and O were made to travel only as interstitials. This sort missed its lab check, of activation energies in metals. Differences between guests in one metal were off by 0.41 eV, or 148% of their measured size. Differences between metals' self-diffusion were off by 0.50 eV, or 54% of their measured size. Most guests' measurements are of the triple product, which includes segregation, and were compared with the route's top over the guest in the perfect crystal. The median of three of our higher-energy boundaries stood for a polycrystal. Each was taken in its easiest direction, though a real polycrystal needs the harder ones too."}], "members": [{"member": "Al (fcc)", "r²SCAN": -0.2, "PBEsol": -0.11, "RPBE": -0.11}, {"member": "Co (fcc)"}, {"member": "Cu (fcc)", "r²SCAN": -1.06, "PBEsol": -1.04, "RPBE": -0.88}, {"member": "Nb (bcc)", "note": "For O as an interstitial, at the boundary: in its lowest form the two sides have sheared by 0.5 Å, which one defect couldn't do to a wide boundary, so its energy depends on the cell's coverage.", "r²SCAN": -0.1, "PBEsol": -0.21, "RPBE": -0.25}, {"member": "Mo (bcc)", "note": "For O as an interstitial, in the perfect crystal: its path is nearly flat, and in r²SCAN, PBEsol and RPBE the point that the search took for its top lies under its lowest form, so the energies count from that point, and the barrier is the size of their difference.", "r²SCAN": -2.18, "PBEsol": -2.15, "RPBE": -1.96}, {"member": "Rh (fcc)", "r²SCAN": -1.34, "PBEsol": -1.53, "RPBE": -1.26}, {"member": "Ag (fcc)", "r²SCAN": -0.7, "PBEsol": -0.91, "RPBE": -0.61}, {"member": "Ta (bcc)", "r²SCAN": -0.44, "PBEsol": -0.47, "RPBE": -0.44}, {"member": "W (bcc)", "r²SCAN": -2.74, "PBEsol": -2.66, "RPBE": -2.52}, {"member": "Ir (fcc)", "r²SCAN": -1.5, "PBEsol": -1.67, "RPBE": -1.41}, {"member": "Au (fcc)", "note": "In PBEsol, no value that counts from the lowest state at the boundary is given. Another form or spin state lies over 0.05 eV below r²SCAN's lowest there, in that method.", "r²SCAN": -0.58, "RPBE": -0.51}]}, {"quantity": "activation energy in the easiest direction less the perfect crystal's, in eV", "methods_and_checks": [{"for": ["Al (fcc)", "Cu (fcc)", "Nb (bcc)", "Mo (bcc)", "Rh (fcc)", "Ag (fcc)", "Ta (bcc)", "W (bcc)", "Ir (fcc)", "Au (fcc)"], "about": "r²SCAN forms and saddles in the DFT code, from a learned potential's search, with the other methods as single points on those structures, scaled to their own lattices. They're at 0 K, with one defect in a small periodic cell. Each activation energy counts from the lowest state in its own cell, so a boundary that binds the mover can have a higher one than the crystal and still carry more. H, B, C, N and O were made to travel only as interstitials. This sort missed its lab check, of activation energies in metals. Differences between guests in one metal were off by 0.41 eV, or 148% of their measured size. Differences between metals' self-diffusion were off by 0.50 eV, or 54% of their measured size. Most guests' measurements are of the triple product, which includes segregation, and were compared with the route's top over the guest in the perfect crystal. The median of three of our higher-energy boundaries stood for a polycrystal. Each was taken in its easiest direction, though a real polycrystal needs the harder ones too."}, {"for": ["Co (fcc)"], "about": "Each activation energy counts from the lowest state in its own cell, so a boundary that binds the mover can have a higher one than the crystal and still carry more. H, B, C, N and O were made to travel only as interstitials. This sort missed its lab check, of activation energies in metals. Differences between guests in one metal were off by 0.41 eV, or 148% of their measured size. Differences between metals' self-diffusion were off by 0.50 eV, or 54% of their measured size. Most guests' measurements are of the triple product, which includes segregation, and were compared with the route's top over the guest in the perfect crystal. The median of three of our higher-energy boundaries stood for a polycrystal. Each was taken in its easiest direction, though a real polycrystal needs the harder ones too."}], "members": [{"member": "Al (fcc)", "r²SCAN": -0.52, "PBEsol": -0.41, "RPBE": -0.43}, {"member": "Co (fcc)"}, {"member": "Cu (fcc)", "r²SCAN": -0.24, "PBEsol": -0.26, "RPBE": -0.2}, {"member": "Nb (bcc)", "note": "For O as an interstitial, at the boundary: in its lowest form the two sides have sheared by 0.5 Å, which one defect couldn't do to a wide boundary, so its energy depends on the cell's coverage.", "r²SCAN": -0.63, "PBEsol": -0.66, "RPBE": -0.46}, {"member": "Mo (bcc)", "note": "For O as an interstitial, in the perfect crystal: its path is nearly flat, and in r²SCAN, PBEsol and RPBE the point that the search took for its top lies under its lowest form, so the energies count from that point, and the barrier is the size of their difference.", "r²SCAN": 0.85, "PBEsol": 0.8, "RPBE": 0.61}, {"member": "Rh (fcc)", "r²SCAN": -0.84, "PBEsol": -0.77, "RPBE": -0.72}, {"member": "Ag (fcc)", "r²SCAN": -0.16, "PBEsol": -0.12, "RPBE": -0.11}, {"member": "Ta (bcc)", "r²SCAN": 0.19, "PBEsol": 0.06, "RPBE": 0.12}, {"member": "W (bcc)", "r²SCAN": 0.75, "PBEsol": 0.7, "RPBE": 0.59}, {"member": "Ir (fcc)", "r²SCAN": -1.84, "PBEsol": -1.73, "RPBE": -1.7}, {"member": "Au (fcc)", "note": "In PBEsol, no value that counts from the lowest state at the boundary is given. Another form or spin state lies over 0.05 eV below r²SCAN's lowest there, in that method.", "r²SCAN": -0.25, "RPBE": -0.26}]}, {"quantity": "activation energy of that mover's dilute flux in the easiest direction less the perfect crystal's, in eV (with the segregation energy counted)", "methods_and_checks": [{"for": ["Al (fcc)", "Cu (fcc)", "Nb (bcc)", "Mo (bcc)", "Rh (fcc)", "Ag (fcc)", "Ta (bcc)", "W (bcc)", "Ir (fcc)", "Au (fcc)"], "about": "r²SCAN forms and saddles in the DFT code, from a learned potential's search, with the other methods as single points on those structures, scaled to their own lattices. They're at 0 K, with one defect in a small periodic cell. Each activation energy counts from the lowest state in its own cell, so a boundary that binds the mover can have a higher one than the crystal and still carry more. H, B, C, N and O were made to travel only as interstitials. This sort missed its lab check, of activation energies in metals. Differences between guests in one metal were off by 0.41 eV, or 148% of their measured size. Differences between metals' self-diffusion were off by 0.50 eV, or 54% of their measured size. Most guests' measurements are of the triple product, which includes segregation, and were compared with the route's top over the guest in the perfect crystal. The median of three of our higher-energy boundaries stood for a polycrystal. Each was taken in its easiest direction, though a real polycrystal needs the harder ones too."}, {"for": ["Co (fcc)"], "about": "Each activation energy counts from the lowest state in its own cell, so a boundary that binds the mover can have a higher one than the crystal and still carry more. H, B, C, N and O were made to travel only as interstitials. This sort missed its lab check, of activation energies in metals. Differences between guests in one metal were off by 0.41 eV, or 148% of their measured size. Differences between metals' self-diffusion were off by 0.50 eV, or 54% of their measured size. Most guests' measurements are of the triple product, which includes segregation, and were compared with the route's top over the guest in the perfect crystal. The median of three of our higher-energy boundaries stood for a polycrystal. Each was taken in its easiest direction, though a real polycrystal needs the harder ones too."}], "members": [{"member": "Al (fcc)", "r²SCAN": -0.71, "PBEsol": -0.52, "RPBE": -0.54}, {"member": "Co (fcc)"}, {"member": "Cu (fcc)", "r²SCAN": -1.3, "PBEsol": -1.3, "RPBE": -1.08}, {"member": "Nb (bcc)", "note": "For O as an interstitial, at the boundary: in its lowest form the two sides have sheared by 0.5 Å, which one defect couldn't do to a wide boundary, so its energy depends on the cell's coverage.", "r²SCAN": -0.73, "PBEsol": -0.87, "RPBE": -0.71}, {"member": "Mo (bcc)", "note": "For O as an interstitial, in the perfect crystal: its path is nearly flat, and in r²SCAN, PBEsol and RPBE the point that the search took for its top lies under its lowest form, so the energies count from that point, and the barrier is the size of their difference.", "r²SCAN": -1.33, "PBEsol": -1.35, "RPBE": -1.34}, {"member": "Rh (fcc)", "r²SCAN": -2.18, "PBEsol": -2.3, "RPBE": -1.99}, {"member": "Ag (fcc)", "r²SCAN": -0.86, "PBEsol": -1.02, "RPBE": -0.72}, {"member": "Ta (bcc)", "r²SCAN": -0.25, "PBEsol": -0.41, "RPBE": -0.32}, {"member": "W (bcc)", "r²SCAN": -1.99, "PBEsol": -1.96, "RPBE": -1.93}, {"member": "Ir (fcc)", "r²SCAN": -3.34, "PBEsol": -3.4, "RPBE": -3.11}, {"member": "Au (fcc)", "note": "In PBEsol, no value that counts from the lowest state at the boundary is given. Another form or spin state lies over 0.05 eV below r²SCAN's lowest there, in that method.", "r²SCAN": -0.83, "RPBE": -0.77}]}]}